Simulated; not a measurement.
{"series": "Paramagnetic pairs with Si on a site of Al in wurtzite AlN, at the charge +1", "what_changes": "its partner (a small v is a vacancy)", "about": "These values are gathered from the members' own records, and the series may have further members that aren't given here. A pair of members is compared in the methods that have both. The methods disagree on it if two put it in opposite orders, each by more than any stated margin, and it's otherwise too close to tell if one is within that margin. Signs are counted likewise. A percentage is null where the mean size is within the margin. Agreement between methods doesn't show that they're right.", "quantities": [{"quantity": "the principal hyperfine coupling of ²⁷Al, for the shell and along the axis where it's largest in HSE06, in MHz", "methods_and_checks": ["These are calculated by DFT in VASP, in HSE06, a dielectric-dependent PBE0, r²SCAN and PBEsol, all at HSE06's static structure, with no spin–orbit coupling. Even in the hybrids, a small isotropic part can be off by tens of per cent or more for that reason, as each record's tests on radicals show. Each cell has one k-point. For the same spin density a coupling goes as 1/S. Against measured couplings, HSE06's median error in size was 7% for nuclei other than transition-metal guests' own, which passed our check, and 39% for those, which missed it: d³ and d⁵ ions were too small, and the d⁷ and d⁸ ions of Co, Ni and Cu too large."], "members": [{"member": "Be_Al, S = 1/2", "HSE06": -29.1, "DD-PBE0": -28.9, "r²SCAN": -28.7, "PBEsol": -22.0}, {"member": "C_N, S = 1/2", "HSE06": 49.1, "DD-PBE0": 49.2, "r²SCAN": 48.1, "PBEsol": 42.4}, {"member": "Ca_Al, S = 1/2", "HSE06": -29.7, "DD-PBE0": -29.5, "r²SCAN": -27.6, "PBEsol": -20.0}, {"member": "Ge_Al, S = 1/2", "note": "never the lowest charge. In PBEsol this coupling differs between the one k-point and a mesh by 27% of the larger.", "HSE06": 13.9, "DD-PBE0": 14.1, "r²SCAN": 14.3, "PBEsol": 16.7}, {"member": "Hf_Al, S = 1/2", "note": "its one k-point may be rough. In PBEsol this coupling differs between the one k-point and a mesh by 16% of the larger.", "HSE06": 38.7, "DD-PBE0": 39.1, "r²SCAN": 41.1, "PBEsol": 47.6}, {"member": "Mg_Al, S = 1/2", "HSE06": -29.6, "DD-PBE0": -29.3, "r²SCAN": -25.0, "PBEsol": -16.5}, {"member": "N_i, S = 1/2", "HSE06": 16.5, "DD-PBE0": 17.0, "r²SCAN": 19.7, "PBEsol": 26.5}, {"member": "O_N, S = 1/2", "note": "never the lowest charge. In PBEsol this coupling differs between the one k-point and a mesh by 10% of the larger.", "HSE06": 33.7, "DD-PBE0": 34.0, "r²SCAN": 35.3, "PBEsol": 38.4}, {"member": "S_N, S = 1/2", "note": "In PBEsol this coupling differs between the one k-point and a mesh by 17% of the larger.", "HSE06": 59.6, "DD-PBE0": 59.9, "r²SCAN": 62.3, "PBEsol": 70.5}, {"member": "Ti_Al, S = 1/2", "note": "the PAW file's error in its metal's a is large", "HSE06": 16.3, "DD-PBE0": 16.5, "r²SCAN": 18.2, "PBEsol": 21.1}, {"member": "Zn_Al, S = 1/2", "HSE06": -27.3, "DD-PBE0": -27.1, "r²SCAN": -24.2, "PBEsol": -16.9}, {"member": "Zr_Al, S = 1/2", "note": "a small coupling of Zr is rough; the PAW file's error in its metal's a is large. In PBEsol this coupling differs between the one k-point and a mesh by 12% of the larger.", "HSE06": 24.9, "DD-PBE0": 25.2, "r²SCAN": 27.8, "PBEsol": 31.1}, {"member": "v_Al, S = 3/2", "note": "another state is close", "HSE06": -10.7, "DD-PBE0": -10.6, "r²SCAN": -10.8, "PBEsol": -9.15}, {"member": "v_N, S = 1/2", "HSE06": 102.0, "DD-PBE0": 103.0, "r²SCAN": 108.0, "PBEsol": 106.0}], "agreement": {"margin": 1.0, "all methods": {"on_each_member's_sign": {"agree": 14, "disagree": 0}, "on_each_pair's_order": {"agree": 85, "disagree": 1, "too_close_to_tell": 5}}, "DD-PBE0 against HSE06": {"on_each_member's_sign": {"agree": 14, "disagree": 0}, "on_each_pair's_order": {"agree": 87, "disagree": 0, "too_close_to_tell": 4}, "mean_difference": 0.307, "mean_absolute_difference_as_percent_of_the_mean_size": 0.9, "mean_absolute_difference_in_changes_between_members_as_percent_of_their_mean_size": 0.5}, "r²SCAN against HSE06": {"on_each_member's_sign": {"agree": 14, "disagree": 0}, "on_each_pair's_order": {"agree": 86, "disagree": 0, "too_close_to_tell": 5}, "mean_difference": 2.16, "mean_absolute_difference_as_percent_of_the_mean_size": 6.7, "mean_absolute_difference_in_changes_between_members_as_percent_of_their_mean_size": 4.8}, "PBEsol against HSE06": {"on_each_member's_sign": {"agree": 14, "disagree": 0}, "on_each_pair's_order": {"agree": 85, "disagree": 1, "too_close_to_tell": 5}, "mean_difference": 6.25, "mean_absolute_difference_as_percent_of_the_mean_size": 21.0, "mean_absolute_difference_in_changes_between_members_as_percent_of_their_mean_size": 12.4}}}, {"quantity": "the principal hyperfine coupling of ¹⁴N, for the shell and along the axis where it's largest in HSE06, in MHz", "methods_and_checks": ["These are calculated by DFT in VASP, in HSE06, a dielectric-dependent PBE0, r²SCAN and PBEsol, all at HSE06's static structure, with no spin–orbit coupling. Even in the hybrids, a small isotropic part can be off by tens of per cent or more for that reason, as each record's tests on radicals show. Each cell has one k-point. For the same spin density a coupling goes as 1/S. Against measured couplings, HSE06's median error in size was 7% for nuclei other than transition-metal guests' own, which passed our check, and 39% for those, which missed it: d³ and d⁵ ions were too small, and the d⁷ and d⁸ ions of Co, Ni and Cu too large."], "members": [{"member": "Be_Al, S = 1/2", "HSE06": 92.5, "DD-PBE0": 91.9, "r²SCAN": 111.0, "PBEsol": 70.4}, {"member": "C_N, S = 1/2", "HSE06": 14.0, "DD-PBE0": 13.8, "r²SCAN": 15.8, "PBEsol": 12.6}, {"member": "Ca_Al, S = 1/2", "HSE06": 95.3, "DD-PBE0": 94.5, "r²SCAN": 110.0, "PBEsol": 66.8}, {"member": "Ge_Al, S = 1/2", "note": "never the lowest charge", "HSE06": 118.0, "DD-PBE0": 118.0, "r²SCAN": 121.0, "PBEsol": 102.0}, {"member": "Hf_Al, S = 1/2", "note": "its one k-point may be rough. In PBEsol this coupling differs between the one k-point and a mesh by 24% of the larger.", "HSE06": 12.9, "DD-PBE0": 13.1, "r²SCAN": 18.4, "PBEsol": 16.4}, {"member": "Mg_Al, S = 1/2", "HSE06": 78.9, "DD-PBE0": 78.1, "r²SCAN": 82.3, "PBEsol": 45.1}, {"member": "N_i, S = 1/2", "HSE06": 67.3, "DD-PBE0": 66.5, "r²SCAN": 79.6, "PBEsol": 53.2}, {"member": "O_N, S = 1/2", "note": "never the lowest charge", "HSE06": 36.3, "DD-PBE0": 36.3, "r²SCAN": 39.3, "PBEsol": 35.1}, {"member": "S_N, S = 1/2", "HSE06": 42.6, "DD-PBE0": 42.5, "r²SCAN": 45.1, "PBEsol": 40.6}, {"member": "Ti_Al, S = 1/2", "note": "the PAW file's error in its metal's a is large", "HSE06": -4.44, "DD-PBE0": -4.42, "r²SCAN": -2.97, "PBEsol": -4.73}, {"member": "Zn_Al, S = 1/2", "HSE06": 76.8, "DD-PBE0": 76.0, "r²SCAN": 85.1, "PBEsol": 49.8}, {"member": "Zr_Al, S = 1/2", "note": "a small coupling of Zr is rough; the PAW file's error in its metal's a is large. In PBEsol this coupling differs between the one k-point and a mesh by 14% of the larger.", "HSE06": 5.15, "DD-PBE0": 5.23, "r²SCAN": 8.18, "PBEsol": 6.38}, {"member": "v_Al, S = 3/2", "note": "another state is close", "HSE06": 33.9, "DD-PBE0": 33.7, "r²SCAN": 40.6, "PBEsol": 27.4}, {"member": "v_N, S = 1/2", "HSE06": 23.5, "DD-PBE0": 23.5, "r²SCAN": 25.3, "PBEsol": 22.6}], "agreement": {"margin": 1.0, "all methods": {"on_each_member's_sign": {"agree": 14, "disagree": 0}, "on_each_pair's_order": {"agree": 85, "disagree": 6}}, "DD-PBE0 against HSE06": {"on_each_member's_sign": {"agree": 14, "disagree": 0}, "on_each_pair's_order": {"agree": 90, "disagree": 0, "too_close_to_tell": 1}, "mean_difference": -0.286, "mean_absolute_difference_as_percent_of_the_mean_size": 0.7, "mean_absolute_difference_in_changes_between_members_as_percent_of_their_mean_size": 1.0}, "r²SCAN against HSE06": {"on_each_member's_sign": {"agree": 14, "disagree": 0}, "on_each_pair's_order": {"agree": 87, "disagree": 3, "too_close_to_tell": 1}, "mean_difference": 6.14, "mean_absolute_difference_as_percent_of_the_mean_size": 12.3, "mean_absolute_difference_in_changes_between_members_as_percent_of_their_mean_size": 12.7}, "PBEsol against HSE06": {"on_each_member's_sign": {"agree": 14, "disagree": 0}, "on_each_pair's_order": {"agree": 86, "disagree": 5}, "mean_difference": -10.6, "mean_absolute_difference_as_percent_of_the_mean_size": 22.6, "mean_absolute_difference_in_changes_between_members_as_percent_of_their_mean_size": 31.9}}}]}